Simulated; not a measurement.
{"material": "Pca2₁ ZrO₂(110) on R-3c IrF₃(10-14)", "family": "junctions of semiconductors and insulators", "design": {"substrate": "IrF3", "film": "ZrO2 Pca2_1", "fit": 1}, "method": "One abrupt interface between two stoichiometric slabs in vacuum, at 0 K, with the film strained to the substrate. Indices are on the axes of each space group's standard setting. Each crystal was relaxed beforehand in r²SCAN+rVV10 in VASP. The learned potential PET-MAD ranked its faces and endings, and with D3 chose the arrangement, and but for magnetic metals and some other magnets set the film's thinning and inner displacements and each slab's far face, which DFT holds as they are. r²SCAN+rVV10 in our DFT code (PAW, 480 eV, dipole correction) relaxed up to 6 Å on each side of the interface, and the same atoms of each slab alone, for up to three pairs of endings. The values are those of the pair with the highest work of separation less the cost of its two cuts, which is the potential's less what the bare slabs gain in DFT. Band edges are those of the unstrained bulk crystals in HSE06, plus any spin–orbit shift from r²SCAN in VASP, lined up by the atoms' potentials in each slab's middle, and followed to the interface along any field there.", "check_against_measurements": {"summary": "The valence offsets were compared with published measurements on 103 pairs, whatever face was measured, and the conduction offsets on 40, many of them derived from measured gaps. They were 0.91 and 0.93 eV off (root mean square). Half of the valence offsets were within 0.38 eV, but 19 missed by over 1 eV, and the worst by 3.9 eV. Sorted afterwards, those with a face that is said to be made neutral by a partly filled plane, or with a warning of a field, did no better than predicting no change, and those with a gap of over 6 eV were about 1.2 eV off. The work and the dipole are unchecked. About a fifth of the library was added after this comparison: most of its magnets, ordered alloys and semimetals, every crystal of over 24 atoms, and those with Pr, Nd or a noble gas.", "properties": {"valence offset": {"bar": "missed, with a mean error in a change of 0.92 eV, against a bar of 0.35 and 1.76 for predicting no change", "least_change_taken_as_resolved": "0.95 eV"}, "conduction offset": {"bar": "missed, with a mean error in a change of 0.70 eV, against a bar of 0.35 and 1.42 for predicting no change", "least_change_taken_as_resolved": "0.95 eV"}}}, "known_limit": "Our DFT code often warns that a k-mesh, which is shifted off Γ, lacks the crystal's symmetry. For 107 bulk crystals with that warning, the HSE06 gaps were within 0.1 eV of VASP's. Its effect on the slabs is untested.", "warnings": ["Nothing tests how far the two crystals would react in time, or whether this interface could be grown. Other faces, endings or oxygen contents can give very different values."], "caution": "Some of these results are doubtful; see the notes after them.", "substrate": {"formula": "IrF3", "space_group": "R-3c", "lattice_lengths_A": [4.888, 4.888, 13.604], "face": "(10-14)", "cells_in_the_ending": 1, "outer_planes_before_relaxing": "F₂, Ir₂F₂ at 0.9 Å, F₂ at 1.7 Å, F₂ at 2.7 Å", "on_the_relaxed_bare_face": "each element's outermost atom lies at a depth of 0.0 Å for F and 1.2 Å for Ir", "hse06_gap_eV": 3.23, "r2scan_rvv10_gap_without_spin_orbit_coupling_eV": 1.74, "spin_orbit_coupling_included": true, "bare_ionisation_energy_eV": 7.97, "bare_electron_affinity_eV": 4.74}, "film": {"formula": "ZrO2", "space_group": "Pca2_1", "lattice_lengths_A": [5.272, 5.064, 5.085], "face": "(110)", "cells_in_the_ending": 1, "outer_planes_before_relaxing": "ZrO₃, Zr at 0.4 Å, O at 0.9 Å, O at 1.3 Å", "on_the_relaxed_bare_face": "each element's outermost atom lies at a depth of 0.0 Å for O and 0.4 Å for Zr", "note": "The lattice lengths are the unstrained crystal's, and the bare levels the strained film's.", "hse06_gap_eV": 5.5, "r2scan_rvv10_gap_without_spin_orbit_coupling_eV": 4.39, "spin_orbit_coupling_included": true, "bare_ionisation_energy_eV": 6.75, "bare_electron_affinity_eV": 1.25}, "fit": "1 cell of ZrO₂(110) on 1 of IrF₃(10-14), with [001] along [1-210], in 35.4 Å² and 116 atoms; the film is strained by −1.0% and −3.9% in the plane and +1.9% along its normal", "values": {"valence_offset_eV": -1.54, "conduction_offset_eV": 0.73, "work_of_separation_J_per_m2": 3.4, "shortest_distance_across_A": 2.02, "interface_dipole_eV": -2.75, "alignment": "straddling (type I), with the lower conduction edge in IrF₃ and the higher valence edge in IrF₃"}, "standard_errors": {}, "definitions": {"valence_offset_eV": "The film's valence edge less the substrate's.", "conduction_offset_eV": "The film's conduction edge less the substrate's.", "work_of_separation_J_per_m2": "The energy to part the interface into two relaxed slabs, with the film still strained.", "shortest_distance_across_A": "The shortest distance between an atom of the substrate and one of the film.", "interface_dipole_eV": "How far joining raises the film's levels against the substrate's, from where a common vacuum level puts them."}, "search": ["the learned potential PET-MAD, with D3's dispersion, relaxed 128 placings of 6 pairs of endings, and has a work of separation of 3.37 J/m² for this one", "IrF₃ ends, before relaxing and in one cell of its face, in F₂, Ir₂F₂ at 0.9 Å, F₂ at 1.7 Å, F₂ at 2.7 Å", "ZrO₂ ends, before relaxing and in one cell of its face, in ZrO₃, Zr at 0.4 Å, O at 0.9 Å, O at 1.3 Å"], "other_endings": ["in the same DFT with IrF₃ ending in F, F at 0.9 Å, Ir₂F₂ at 1.8 Å, F₂ at 2.7 Å (the cut goes through a plane of F₂, and leaves it partly filled, with F), which ranks 0.17 J/m² behind: valence offset −1.55 eV, conduction offset +0.72 eV, dipole −2.74 eV and work of separation 3.40 J/m², with a bare ionisation energy of 7.95 eV for IrF₃ and Zr–F nearest across (its joined cell's furthest atom, of F, moved 2.75 Å; less sure, for next to no gap in the joined cell, states deep in a bare slab's gap, a rearranged joined cell and a rearranged bare slab)", "in the same DFT with ZrO₂ ending in O, Zr₂O at 0.6 Å, O₂ at 0.9 Å, ZrO₃ at 2.4 Å, which ranks 0.27 J/m² behind: valence offset −1.70 eV, conduction offset +0.57 eV, dipole −2.72 eV and work of separation 3.15 J/m², with a bare ionisation energy of 6.95 eV for ZrO₂ and Zr–F nearest across (its joined cell's furthest atom, of O, moved 0.87 Å; less sure, for states deep in a bare slab's gap)"], "bonding": "shortest distance across 2.02 Å (Zr–F, the film's atom first); contacts within 1.17 times their covalent radii and 0.7 Å of both atoms' shortest: Zr–F 8.5 per nm² at 2.02–2.49 Å, O–Ir 5.7 per nm² at 2.05–2.07 Å", "structure": {"cell_A": [[4.888, 0.0, 0.0], [0.0, 7.24, 0.0], [0.0, 0.0, 50.4]], "symbols": "F F Ir Ir F F F F F F Ir Ir F F F F F F Ir Ir F F F F F F Ir Ir F F F F F F Ir Ir F F F F F F Ir Ir F F F F F F Ir Ir F F F F O O O Zr Zr O O Zr Zr O O O O O O Zr Zr O O Zr Zr O O O O O O Zr Zr O O Zr Zr O O O O O O Zr Zr O O Zr Zr O O O O O O Zr Zr O O Zr Zr O O O", "substrate_atoms": 56, "positions_from_the_learned_potential_A": [[1.27, 2.89, 7.01], [3.62, 6.5, 7.0], [4.87, 5.77, 8.22], [0.01, 2.15, 8.23], [0.89, 0.33, 8.13], [4.0, 3.95, 8.13], [3.28, 1.28, 9.15], [1.6, 4.9, 9.16], [4.13, 6.01, 10.05], [0.76, 2.38, 10.05], [2.44, 1.65, 10.93], [2.45, 5.27, 10.93], [3.31, 3.45, 10.92], [1.58, 7.07, 10.91], [0.8, 4.52, 11.81], [4.08, 0.9, 11.81], [1.65, 2.02, 12.76], [3.23, 5.64, 12.76], [4.89, 4.9, 13.61], [4.89, 1.28, 13.61], [0.87, 6.71, 13.61], [4.02, 3.09, 13.61], [3.23, 0.54, 14.47], [1.65, 4.16, 14.47], [4.1, 5.32, 15.41], [0.79, 1.7, 15.41], [2.44, 0.96, 16.26], [2.44, 4.58, 16.26], [3.31, 2.77, 16.26], [1.58, 6.39, 16.26], [0.79, 3.84, 17.12], [4.1, 0.22, 17.12], [1.65, 1.38, 18.06], [3.23, 5.0, 18.06], [4.89, 4.26, 18.91], [4.89, 0.64, 18.91], [0.87, 6.07, 18.91], [4.02, 2.45, 18.91], [3.23, 7.14, 19.77], [1.65, 3.52, 19.77], [4.07, 4.65, 20.72], [0.82, 1.02, 20.71], [2.47, 0.27, 21.59], [2.42, 3.88, 21.59], [3.31, 2.08, 21.66], [1.6, 5.7, 21.52], [0.76, 3.1, 22.43], [4.19, 6.88, 22.41], [1.75, 0.59, 23.44], [3.19, 4.27, 23.42], [4.84, 3.51, 24.26], [0.09, 7.07, 24.28], [0.87, 5.26, 24.02], [4.05, 1.66, 24.62], [3.23, 6.32, 24.82], [1.6, 2.56, 24.86], [1.42, 6.37, 43.4], [3.46, 3.57, 43.35], [3.9, 6.29, 43.18], [0.26, 0.71, 42.96], [0.18, 4.63, 42.92], [1.0, 2.63, 42.78], [3.35, 1.14, 42.03], [2.69, 6.42, 41.54], [2.7, 2.97, 41.53], [1.45, 4.74, 41.22], [0.89, 0.28, 41.14], [3.93, 4.68, 41.13], [1.45, 2.6, 39.72], [3.3, 7.04, 39.66], [3.89, 2.52, 39.57], [0.26, 4.31, 39.42], [0.22, 0.86, 39.27], [0.86, 6.13, 38.74], [3.3, 4.64, 38.38], [2.69, 2.7, 37.8], [2.68, 6.43, 37.67], [1.45, 1.02, 37.54], [0.84, 3.71, 37.47], [3.9, 0.9, 37.43], [1.46, 6.1, 35.98], [3.28, 3.29, 35.94], [3.89, 5.98, 35.87], [0.23, 0.57, 35.74], [0.24, 4.3, 35.61], [0.85, 2.36, 35.03], [3.3, 0.88, 34.66], [2.69, 6.17, 34.08], [2.68, 2.67, 33.95], [1.45, 4.49, 33.82], [0.84, 7.19, 33.74], [3.9, 4.38, 33.71], [1.46, 2.34, 32.25], [3.28, 6.77, 32.22], [3.89, 2.22, 32.15], [0.23, 4.04, 32.02], [0.24, 0.54, 31.88], [0.85, 5.84, 31.3], [3.32, 4.35, 30.92], [2.69, 2.39, 30.39], [2.66, 6.15, 30.24], [1.43, 0.75, 30.13], [0.89, 3.45, 30.03], [3.89, 0.6, 29.97], [1.41, 5.92, 28.55], [3.34, 2.93, 28.51], [3.84, 5.65, 28.4], [0.18, 0.3, 28.25], [0.23, 4.02, 28.21], [0.88, 2.05, 27.62], [3.3, 0.57, 27.15], [2.62, 5.85, 26.69], [2.67, 2.4, 26.6], [1.56, 4.2, 26.73], [0.85, 6.91, 26.18], [3.98, 3.97, 26.09]], "relaxed_positions_A": [[1.27, 2.89, 7.01], [3.62, 6.5, 7.0], [4.87, 5.77, 8.22], [0.01, 2.15, 8.23], [0.89, 0.33, 8.13], [4.0, 3.95, 8.13], [3.28, 1.28, 9.15], [1.6, 4.9, 9.16], [4.13, 6.01, 10.05], [0.76, 2.38, 10.05], [2.44, 1.65, 10.93], [2.45, 5.27, 10.93], [3.31, 3.45, 10.92], [1.58, 7.07, 10.91], [0.8, 4.52, 11.81], [4.08, 0.9, 11.81], [1.65, 2.02, 12.76], [3.23, 5.64, 12.76], [4.89, 4.9, 13.61], [4.89, 1.28, 13.61], [0.87, 6.71, 13.61], [4.02, 3.09, 13.61], [3.23, 0.54, 14.47], [1.65, 4.16, 14.47], [4.1, 5.32, 15.41], [0.79, 1.7, 15.41], [2.44, 0.96, 16.26], [2.44, 4.58, 16.26], [3.31, 2.77, 16.26], [1.58, 6.39, 16.26], [0.79, 3.84, 17.12], [4.1, 0.22, 17.12], [1.65, 1.38, 18.06], [3.23, 5.0, 18.06], [4.89, 4.26, 18.91], [4.89, 0.64, 18.91], [0.87, 6.07, 18.91], [4.02, 2.45, 18.91], [3.23, 7.14, 19.77], [1.65, 3.52, 19.77], [4.08, 4.66, 20.72], [0.81, 1.04, 20.71], [2.47, 0.29, 21.58], [2.42, 3.9, 21.58], [3.31, 2.1, 21.67], [1.59, 5.72, 21.49], [0.76, 3.13, 22.41], [4.19, 6.91, 22.39], [1.76, 0.63, 23.43], [3.18, 4.32, 23.4], [4.83, 3.55, 24.23], [0.09, 7.1, 24.26], [0.87, 5.3, 23.99], [4.04, 1.69, 24.6], [3.23, 6.36, 24.79], [1.59, 2.6, 24.81], [1.43, 6.39, 43.37], [3.47, 3.58, 43.32], [3.91, 6.31, 43.15], [0.27, 0.72, 42.92], [0.19, 4.65, 42.88], [1.01, 2.64, 42.75], [3.36, 1.15, 42.0], [2.7, 6.43, 41.5], [2.71, 2.99, 41.49], [1.46, 4.76, 41.19], [0.9, 0.29, 41.11], [3.94, 4.69, 41.09], [1.46, 2.61, 39.69], [3.31, 7.06, 39.62], [3.9, 2.54, 39.54], [0.27, 4.33, 39.38], [0.23, 0.87, 39.24], [0.87, 6.15, 38.71], [3.31, 4.66, 38.35], [2.7, 2.72, 37.77], [2.69, 6.45, 37.64], [1.46, 1.04, 37.51], [0.85, 3.73, 37.43], [3.91, 0.92, 37.4], [1.47, 6.12, 35.94], [3.29, 3.31, 35.91], [3.9, 6.0, 35.83], [0.24, 0.58, 35.71], [0.25, 4.32, 35.57], [0.86, 2.38, 34.99], [3.31, 0.89, 34.63], [2.7, 6.19, 34.05], [2.69, 2.68, 33.92], [1.46, 4.51, 33.79], [0.85, 7.2, 33.71], [3.91, 4.39, 33.68], [1.47, 2.35, 32.22], [3.29, 6.78, 32.19], [3.9, 2.24, 32.11], [0.24, 4.06, 31.98], [0.25, 0.55, 31.85], [0.86, 5.85, 31.27], [3.32, 4.37, 30.89], [2.7, 2.41, 30.34], [2.67, 6.17, 30.2], [1.45, 0.77, 30.1], [0.89, 3.46, 30.0], [3.91, 0.61, 29.94], [1.41, 5.93, 28.52], [3.34, 2.95, 28.47], [3.84, 5.67, 28.36], [0.19, 0.32, 28.2], [0.24, 4.04, 28.17], [0.89, 2.07, 27.57], [3.31, 0.59, 27.13], [2.62, 5.87, 26.65], [2.67, 2.42, 26.55], [1.57, 4.22, 26.69], [0.85, 6.93, 26.16], [3.99, 4.0, 26.07]], "largest_force_eV_per_A": 0.054}, "notes_on_the_results": {"warnings": ["Alone, the slab of IrF₃ has states deep in its gap, as a face that isn't fully reconstructed does. Its bare levels, the dipole and the work may therefore be far from a real surface's, and so may the line-up where the crystals hardly bond.", "In the slab of ZrO₂, the elements' potentials have shifted from the bulk's by amounts that differ by 0.28 eV, and their mean places its edges."]}, "run_times": ["structure search with the learned potential PET-MAD and D3 (116 atoms): 800 s on 16 vCPUs (AMD EPYC).", "r²SCAN+rVV10 potentials and edges of a bulk crystal in our DFT code, 2 runs (8 to 12 atoms): 5 to 8 s each on 16 vCPUs (AMD EPYC, Intel Xeon).", "HSE06 band edges of a bulk crystal in our DFT code, 2 runs (8 to 12 atoms): 8 to 9 s each on 16 vCPUs (AMD EPYC).", "r²SCAN+rVV10 relaxation of a slab in our DFT code, 7 runs (56 to 116 atoms): 32 to 380 s each on 16 vCPUs (AMD EPYC, Intel Xeon).", "r²SCAN+rVV10 single point of a slab in our DFT code, 7 runs (56 to 116 atoms): 17 to 113 s each on 16 vCPUs (AMD EPYC, Intel Xeon)."]}